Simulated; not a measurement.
{"material": "amorphous Ge₂₂Si₅Se₇₃", "family": "chalcogenide glasses", "design": {"Ge": 22, "As": 0, "Sb": 0, "Si": 5, "Ga": 0, "chalcogens": {"Se": 100}}, "nominal_atomic_percent": {"Ge": 22, "Si": 5, "Se": 73.0}, "method": "One small cell of this glass, which a learned potential quenched from the melt. r²SCAN-D3 in the DFT code relaxed the atoms without spin, in a cell whose volume the potential had set, and HSE06 was run on the result. A gap lies between a cell's highest filled and lowest empty levels at Γ. The gap without tail states leaves about four orbitals per hundred atoms out of each band. The formation energy is from the elements' crystals, with no correction. The quench is many orders of magnitude faster than any real melt's, and the glass has no hydrogen or pores, so a deposited film may be denser or lighter. This composition may crystallise or unmix when it is really melted. In tests r²SCAN-D3 lowered the potential's resting cells by 20 to 75 meV/atom, so the potential's structures are approximate.", "check_against_measurements": "None of these values has been checked against measurements.", "atoms_in_the_cell": {"Ge": 18, "Se": 59, "Si": 4}, "shows_crystalline_order": false, "formation_energy_ev_per_atom": -0.178, "r2scan_gap_ev": 1.362, "r2scan_gap_without_tail_states_ev": 2.036, "hse06_gap_ev": 1.936, "hse06_gap_without_tail_states_ev": 2.684, "relaxation": {"converged": true, "steps": 22, "energy_change_ev": -1.142, "largest_force_left_ev_per_angstrom": 0.048}, "structure_from_the_learned_potential": {"cubic_cell_side_angstrom": 13.919, "positions_angstrom": {"Ge": [[0.793, 11.134, 13.796], [0.208, 8.031, 1.346], [7.688, 3.354, 10.466], [6.399, 3.131, 3.537], [13.426, 2.975, 5.304], [10.097, 6.249, 10.183], [12.615, 0.261, 6.516], [8.24, 5.995, 4.466], [0.512, 5.331, 8.001], [7.059, 3.893, 6.931], [12.115, 11.208, 7.126], [5.928, 12.98, 3.324], [2.215, 3.013, 12.443], [11.987, 13.346, 0.296], [0.231, 5.275, 2.817], [3.841, 10.297, 9.966], [13.295, 2.111, 12.904], [7.674, 11.2, 10.941]], "Se": [[7.74, 0.067, 2.161], [11.686, 6.927, 11.814], [11.461, 3.048, 0.16], [12.54, 0.085, 12.003], [6.934, 2.288, 12.478], [0.41, 7.493, 3.649], [2.128, 12.298, 12.205], [8.172, 7.664, 10.43], [6.625, 12.444, 5.525], [4.036, 0.522, 3.362], [7.337, 2.097, 8.488], [6.032, 5.019, 10.559], [4.851, 2.216, 1.963], [3.724, 4.62, 13.288], [2.908, 5.131, 8.582], [9.105, 9.442, 11.7], [1.563, 4.077, 5.755], [12.085, 9.174, 0.8], [8.211, 1.614, 3.884], [8.73, 9.546, 6.474], [0.14, 5.791, 0.496], [12.199, 4.292, 3.774], [2.126, 3.966, 3.346], [13.65, 0.77, 4.445], [1.58, 10.847, 10.437], [8.748, 13.546, 13.068], [0.377, 7.657, 7.109], [3.886, 8.562, 8.368], [6.761, 6.107, 7.778], [10.585, 12.952, 6.556], [9.303, 10.831, 3.268], [8.899, 13.219, 10.745], [6.861, 10.923, 8.73], [13.835, 12.532, 1.575], [5.365, 11.024, 2.103], [5.182, 3.399, 5.564], [3.221, 6.968, 9.957], [6.419, 7.061, 5.621], [9.093, 4.144, 5.717], [12.353, 9.784, 5.218], [12.89, 10.088, 12.693], [5.924, 9.371, 3.736], [1.305, 1.796, 0.331], [10.142, 11.852, 0.028], [3.642, 1.901, 10.931], [10.937, 6.483, 7.969], [0.079, 12.586, 7.571], [4.883, 9.412, 11.919], [2.094, 9.341, 0.746], [11.21, 1.249, 1.634], [9.953, 3.913, 10.664], [4.903, 12.197, 9.05], [7.208, 5.12, 2.507], [0.233, 3.631, 11.313], [11.73, 9.971, 9.113], [12.337, 2.458, 7.36], [5.954, 11.407, 12.563], [13.61, 7.11, 10.481], [10.217, 7.223, 3.81]], "Si": [[5.045, 3.431, 11.873], [7.607, 10.548, 4.761], [10.17, 9.308, 4.739], [12.604, 7.922, 8.569]]}}, "structure_relaxed_by_dft": {"cubic_cell_side_angstrom": 13.919, "positions_angstrom": {"Ge": [[0.729, 11.093, 13.789], [0.362, 8.172, 1.667], [7.599, 3.312, 10.256], [6.802, 2.992, 3.328], [13.451, 2.804, 5.057], [9.854, 6.333, 10.246], [12.493, 0.277, 6.495], [8.438, 5.818, 4.493], [0.118, 5.735, 8.364], [6.925, 3.68, 6.843], [11.936, 11.359, 7.298], [6.24, 12.825, 3.049], [2.138, 3.115, 12.426], [11.978, 13.489, 0.077], [0.466, 5.363, 2.861], [3.753, 10.24, 10.045], [13.094, 2.408, 12.689], [7.724, 11.253, 10.889]], "Se": [[8.243, 13.821, 2.227], [11.514, 6.556, 11.951], [11.138, 3.189, 13.752], [12.49, 0.287, 11.813], [7.087, 2.479, 12.438], [0.49, 7.487, 3.927], [1.841, 12.28, 12.076], [7.904, 7.47, 11.064], [6.619, 12.388, 5.346], [4.374, 0.393, 2.81], [7.052, 1.896, 8.418], [5.93, 4.977, 10.335], [5.386, 2.121, 1.62], [3.737, 4.71, 13.2], [2.47, 5.199, 8.968], [9.006, 9.425, 11.836], [1.666, 3.693, 5.581], [12.161, 9.121, 1.119], [8.592, 1.518, 3.896], [8.544, 9.371, 6.532], [0.507, 6.028, 0.598], [12.412, 4.186, 3.462], [2.367, 4.053, 3.374], [13.283, 0.577, 4.281], [1.444, 10.72, 10.359], [8.774, 13.625, 12.996], [0.439, 8.172, 7.818], [4.05, 8.411, 8.587], [6.312, 5.895, 7.536], [10.405, 13.085, 6.769], [9.355, 10.572, 3.323], [9.042, 13.215, 10.684], [6.775, 10.925, 8.721], [13.775, 12.653, 1.396], [5.934, 10.745, 1.891], [5.359, 3.017, 5.222], [3.266, 6.931, 10.282], [6.347, 6.633, 5.3], [9.096, 4.0, 5.895], [12.263, 9.784, 5.543], [12.915, 9.729, 12.897], [5.892, 9.214, 3.718], [0.971, 2.189, 0.328], [10.177, 11.952, 13.878], [3.671, 1.778, 11.211], [10.702, 6.935, 8.09], [13.908, 12.642, 7.576], [4.873, 9.746, 12.114], [2.128, 9.645, 1.134], [11.45, 1.496, 1.43], [9.797, 3.975, 9.865], [4.776, 12.104, 9.018], [7.707, 4.988, 2.385], [0.285, 3.693, 11.041], [11.504, 10.352, 9.403], [12.48, 2.543, 7.212], [6.009, 11.759, 12.465], [13.349, 7.166, 10.569], [10.502, 7.022, 4.227]], "Si": [[5.079, 3.453, 11.847], [7.567, 10.408, 4.735], [10.139, 9.177, 4.926], [12.352, 8.323, 8.832]]}}, "run_times": ["a learned potential's quench at 0.5 K/ps in LAMMPS, 4 melts to a run, 4 runs (400 atoms): 5,978 to 6,687 s each on 4 vCPUs (AMD EPYC).", "a learned potential's quench of 6 small cells in LAMMPS (81 atoms): 234 s on 4 vCPUs (AMD EPYC).", "r²SCAN-D3 relaxation, 6 runs (79 to 81 atoms): 145 to 508 s each on 16 vCPUs (AMD EPYC, Intel Xeon).", "r²SCAN-D3 single point, 6 runs (79 to 81 atoms): 10 to 35 s each on 16 vCPUs (AMD EPYC, Intel Xeon).", "HSE06 single point, 6 runs (79 to 81 atoms): 31 to 71 s each on 16 vCPUs (AMD EPYC, Intel Xeon)."]}